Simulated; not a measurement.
{"reaction": "SiH3N(CH3)2 + HN(CH3)2 → SiH2(N(CH3)2)2 + H2", "what": "Protolysis in the gas: the N(CH3)2 of HN(CH3)2 takes the place of H on Si, and that leaves with its H.", "about": "One reaction of two uncharged molecules in the gas. The first is a precursor for atomic layer or chemical vapour deposition, a fragment of one or the product of its earlier exchanges, and the other a co-reactant, etchant, by-product or radical that it may meet. Such reactions run where doses overlap, and are only analogues of those on a surface. The reaction was listed by rule, so the same pair may react faster in another way, and its molecules may never have been made. Each is taken as a monomer, though some, such as BH3 and many of Al's, dimerise. Formulas show which atoms are joined, and no multiple bonds.", "method": {"program": "PySCF 2.15.1, in Gaussian basis sets with density fitting. Elements beyond Kr have scalar-relativistic core potentials, and lighter ones no relativity.", "search": "The learned potential OrbMol-v2 searched each molecule's shapes, conformers and spins. It sought the path from random guesses with the bonds half made, and by drawing the free molecules together, and followed each saddle down on both sides. Isomers of one complex are taken to interconvert freely.", "structures": "The lowest few forms of each molecule and the lowest path's saddles were relaxed in ωB97X-D3(BJ), in def2-TZVP with def2-SVP on C and H. So were that path's intermediates, and the reactants' complex and the deepest one where the potential binds them by over 34 kJ/mol, in one whole spin. That functional also gave the harmonic vibrations (by finite differences), the dipoles, the Mayer bond orders and the Hirshfeld charges, whose free atoms are spherical, spin-restricted Hartree–Fock ones.", "energies": "Single points on those structures in def2-TZVPD, with no counterpoise correction. ωB97M-V is the main method, and each molecule has the spin that is lowest in it. Open shells are unrestricted, and so is a singlet saddle, pair's complex or molecule with a partly filled d shell, where ωB97X-D3(BJ) finds that lower. Those states were tested for stability only in that functional, from which the others start. The d⁰ molecules of Cr, Ru and Os were tested too, unless a doubt says otherwise, but are taken as open shells only where all four functionals prefer that by 8 kJ/mol or more, since exact exchange favours it. Other singlet molecules are restricted and untested. r²SCAN has no exact exchange, and usually puts barriers too low. Spin–orbit coupling is left out, but for the levels of free O, OH and halogen atoms, which are from separate first-order PBE0 runs in our DFT code.", "CCSD(T)": "On restricted Hartree–Fock orbitals with a frozen core, in def2-TZVPP, plus MP2's change on going to def2-QZVPP. It isn't extrapolated to a complete basis. Transition metals' outer s and p shells, and the d shells of Ga to Br and In to I, are correlated in these valence bases with no counterpoise correction, which overbinds their saddles and complexes (by up to 26 kJ/mol, or 39%, in a few tests in MP2).", "thermal_terms": "Ideal gases at 1 bar, of rigid rotors with unscaled harmonic vibrations, each in one conformer. The entropy of modes under about 100 cm⁻¹ is damped by Grimme's formula. All the methods share these terms.", "rates": "Transition-state theory from the free reactants over each saddle, with Eckart's tunnelling. That is in series with their meeting, as hard spheres 5 Å across, and with the products' parting, by detailed balance with such a meeting (or for a single product, with its falling apart at kT/h). They're forward rates, in the limit of high pressure, with any complex in a steady state. An error of 10 kJ/mol changes one eightfold at 300 °C. The shared entropies' error can be tenfold too, and isn't in the spread."}, "known_errors": ["Against measurements on small molecules, ωB97M-V missed three of our five marks. Its reaction enthalpies are off by 7 kJ/mol on average (8%) in 27 cases with no transition metal, which passed, and by 20 (24%) in 14 with one, which missed. Its 16 rates of abstraction are off threefold on average, which passed. Its 12 other rates are off twentyfold, and their changes between like cases by 106%, which missed. The worst are its only two of transition metals: Ti(NMe2)4 with NH3 is ten million times too slow, for no known reason, and Fe(CO)4 with H2, which changes spin, 20,000 times too fast. Its 20 activation energies are off by 7 kJ/mol (42%), which missed. In that order CCSD(T), which lacks that Ti case, is off by 6%, 16%, elevenfold, eightfold and 21%. Four more cases have no calculated rate. Nearly all the rates are of silanes and germanes, and none is of Mo, W, Ru, Rh or Ir, nor of an exchange between centres, a silylation, an addition to an oxo or a transfer of O.", "In 47 random cases with a rate, most of them small, a separate search from other random starts gave one over ten times higher in 1 (2%), by 300,000 times, and over ten times lower in 2.", "DFT refines only the potential's lowest saddle for a stage, unless that fails. "], "molecules": {"SiH3N(CH3)2": {"spin": "singlet", "reacting_bonds": ["Si–H 1.49 Å, order 0.95"], "charges_e": ["Si +0.34"], "dipole_D": 1.06, "symmetry_number": 1}, "HN(CH3)2": {"spin": "singlet", "reacting_bonds": ["H–N 1.01 Å, order 0.98"], "dipole_D": 1.07, "symmetry_number": 1}, "SiH2(N(CH3)2)2": {"spin": "singlet", "reacting_bonds": ["Si–N 1.71 Å, order 1.12"], "charges_e": ["Si +0.38"], "dipole_D": 0.93, "symmetry_number": 2}, "H2": {"spin": "singlet", "reacting_bonds": ["H–H 0.76 Å, order 1.00"], "dipole_D": 0.0, "symmetry_number": 2}}, "reaction_enthalpy_at_298_K_kJ_mol": {"ωB97M-V": -61.2, "PW6B95-D3(BJ)": -60.3, "PBE0-D3(BJ)": -57.4, "r²SCAN-D4": -63.5, "CCSD(T)": -61.4, "range": "6.1 kJ/mol, 10% of their mean size", "signs": "agree"}, "of_which_zero_point_kJ_mol": -18.8, "reaction_entropy_at_298_K_J_mol_K": -54.6, "ωB97M-V_reaction_free_energy_at_1_bar_kJ_mol": {"100 °C": -40.3, "200 °C": -34.4, "300 °C": -28.7, "400 °C": -23.2}, "paths": [{"whole_spin": "singlet", "tries": 176, "path": "The lowest found. A lower one may exist.", "stages": [{"saddle_between": "the reactants' complex and the products' complex, by descents on the potential, whose saddle is like this one", "imaginary_mode_cm-1": "1413i", "enthalpy_over_the_free_reactants_at_298_K_kJ_mol": {"ωB97M-V": 118.2, "PW6B95-D3(BJ)": 118.8, "PBE0-D3(BJ)": 105.3, "r²SCAN-D4": 103.0, "CCSD(T)": 122.9, "range": "19.9 kJ/mol, 18% of their mean size", "signs": "agree"}, "of_which_zero_point_kJ_mol": -5.7, "entropy_at_298_K_J_mol_K": -177.7, "parting": ["Si–H 1.96 Å, order 0.42", "H–N 1.23 Å, order 0.43"], "forming": ["Si–N 1.87 Å, order 0.69", "H–H 1.10 Å, order 0.48"], "other_bonds_between_the_two": ["Si–H 1.95 Å, order 0.16"], "charge_on_the_first_reactants_atoms_e": -0.15, "structure_Å": "C 0.00 0.00 0.00; H 1.09 0.21 -0.07; H -0.46 0.76 0.65; H -0.12 -0.99 0.49; N -0.61 0.02 -1.32; C -0.02 -0.97 -2.20; H -0.15 -1.99 -1.80; H -0.49 -0.92 -3.19; H 1.07 -0.80 -2.32; Si -1.96 1.03 -1.67; H -2.15 1.64 -0.30; H -3.31 0.52 -2.00; H -1.61 0.68 -3.56; C -0.44 3.25 -2.37; H -0.30 3.58 -1.33; H 0.34 2.50 -2.60; H -0.30 4.12 -3.04; N -1.75 2.65 -2.57; H -1.70 1.78 -3.45; C -2.87 3.58 -2.45; H -2.73 4.44 -3.13; H -2.96 3.96 -1.42; H -3.80 3.07 -2.72"}]}], "rates": {"°C": [100, 200, 300, 400], "log10_rate_constant_cm3_per_molecule_and_s": {"ωB97M-V": [-31.6, -28.3, -26.1, -24.4], "PW6B95-D3(BJ)": [-31.7, -28.4, -26.1, -24.5], "PBE0-D3(BJ)": [-29.8, -26.9, -24.9, -23.4], "r²SCAN-D4": [-29.5, -26.6, -24.7, -23.2], "CCSD(T)": [-32.3, -28.8, -26.5, -24.8], "range": [2.8, 2.2, 1.8, 1.6]}, "ωB97M-V_log10_chance_per_collision": [-22.2, -19.0, -16.8, -15.2], "ωB97M-V_limited_at_300_°C_by": "a saddle", "ωB97M-V_tunnelling_factor_at_the_highest_saddle": [5.2, 2.5, 1.8, 1.5]}, "run_times": ["search over shapes, conformers and spins, with the learned potential OrbMol-v2, 4 runs (2 to 21 atoms): 12 to 109 s each on 4 vCPUs (AMD EPYC, Intel Xeon).", "ωB97X-D3(BJ) relaxations and vibrations, and single points in four functionals, in PySCF, 3 runs (2 to 13 atoms): 8 to 245 s each on 4 vCPUs (AMD EPYC).", "ωB97X-D3(BJ) relaxations and vibrations, and single points in four functionals, in PySCF (21 atoms): 731 s on 8 vCPUs (AMD EPYC).", "search for a reaction's path, with the learned potential OrbMol-v2, 2 runs (23 atoms): 898 to 1,021 s each on 16 vCPUs (AMD EPYC).", "ωB97X-D3(BJ) saddle search and vibrations, and single points in four functionals, in PySCF (23 atoms): 1,778 s on 8 vCPUs (AMD EPYC).", "CCSD(T) in a triple-zeta basis, and MP2 in that and a quadruple-zeta one, in PySCF, 2 runs (21 to 23 atoms): 2,059 to 3,479 s each on 32 vCPUs (AMD EPYC, Intel Xeon).", "CCSD(T) in a triple-zeta basis, and MP2 in that and a quadruple-zeta one, in PySCF (13 atoms): 349 s on 8 vCPUs (AMD EPYC).", "CCSD(T) in a triple-zeta basis, and MP2 in that and a quadruple-zeta one, in PySCF, 2 runs (2 to 10 atoms): 4 to 91 s each on 4 vCPUs (AMD EPYC)."]}